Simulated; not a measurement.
{"formula": "Sr2Pd5Si4", "space_group": "Cmce", "property": "Bader charges", "method": {"name": "r²SCAN, with Bader's analysis of the density", "program": "our DFT code", "known_error": "In our tests on over 100 crystals, our DFT code's and VASP's mean charges of an element differed by 0.01 e in the median, and by about 0.3 e at most, in perchlorates, where our DFT code's match a calculation with all the electrons."}, "notes": ["Sites are numbered by element in the order of the structure's list, and are given only where an element's atoms differ by 0.05 e or more.", "A Bader charge is not an oxidation state: in a salt it's usually smaller, and in an alloy it also counts how the atoms share the space.", "Our own script averages the atoms' charges, and gives any maximum of the density on a bond between two like atoms of a non-metal or metalloid to those atoms.", "Electrons between the atoms, as in an electride, count as an atom's unless the density has a maximum there."], "values": {"mean_charges_e": {"Sr": 1.43, "Pd": -0.8, "Si": 0.28}, "charges_of_unlike_sites_e": {"Pd1": -0.68, "Pd2": -0.79, "Pd3": -0.86}, "mean_basin_volumes_Å3": {"Sr": 18.9, "Pd": 20.9, "Si": 16.4}}, "structure": {"cell": {"a": 10.421, "b": 13.958, "c": 5.715}, "sites": [["Sr", "8f", 0, 0.1417, 0.4669], ["Pd", "4a", 0, 0, 0], ["Pd", "8e", 0.25, 0.0248, 0.25], ["Pd", "8e", 0.25, 0.2283, 0.25], ["Si", "16g", 0.1728, 0.1241, 0.9362]], "relaxed_in": "r²SCAN", "starting_structure": "a guess, made by putting other elements into another crystal's structure, and relaxing or resizing it with learned potentials"}, "ground_state": {"method": "r²SCAN", "program": "our DFT code", "energy_above_hull_meV_per_atom": 0, "magnetic_order": "none"}, "run_times": {"this_property": ["Our DFT code, r²SCAN single point with Bader charges (22 atoms, 224 k-points): 31 s on 16 vCPUs (AMD EPYC)."]}}